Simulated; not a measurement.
{"formula": "SrRh2Al8", "space_group": "Pbam", "property": "plasma frequency and Fermi velocity", "method": {"name": "r²SCAN", "program": "The DFT code and BoltzTraP2 26.3.1", "known_error": "In our tests on 28 metals, its plasma frequencies missed the measured ones by 13% in the median and were mostly too high, most of all in the magnets Fe and FeSn, at 1.7 and 2.6 times the measured."}, "notes": ["BoltzTraP2 interpolated the bands from 880 irreducible k-points. The sums over the Fermi surface are at 300 K, without spin–orbit coupling. The plasma frequency is Drude's, unscreened. All electrons are taken to have one mean free path λ, which isn't calculated. Correlations that make electrons heavier are left out."], "values": {"plasma_frequency_eV": 2.74, "rms_fermi_velocity_1e5_m_per_s": 6.06, "resistivity_times_mean_free_path_1e-16_ohm_m2": 41.2, "lowest_plasma_frequency_eV": 1.29, "highest_plasma_frequency_eV": 4.27, "resistivity_times_mean_free_path_along_best_axis_1e-16_ohm_m2": 17.7, "resistivity_times_mean_free_path_along_worst_axis_1e-16_ohm_m2": 140}, "structure": {"cell": {"a": 12.679, "b": 14.768, "c": 4.132}, "sites": [["Sr", "4g", 0.1591, 0.1813, 0], ["Rh", "4g", 0.0347, 0.5957, 0], ["Rh", "4g", 0.1525, 0.9035, 0], ["Al", "2a", 0, 0, 0], ["Al", "2d", 0, 0.5, 0.5], ["Al", "4g", 0.0961, 0.7478, 0], ["Al", "4g", 0.1597, 0.4568, 0], ["Al", "4h", 0.0271, 0.8679, 0.5], ["Al", "4h", 0.047, 0.3187, 0.5], ["Al", "4h", 0.1603, 0.6204, 0.5], ["Al", "4h", 0.1694, 0.009, 0.5], ["Al", "4h", 0.2382, 0.8269, 0.5]], "relaxed_in": "r²SCAN", "starting_structure": "a guess, made by putting other elements into another crystal's structure, and relaxing or resizing it with learned potentials"}, "ground_state": {"method": "r²SCAN", "program": "dft", "energy_above_hull_meV_per_atom": 0, "magnetic_order": "none"}, "notes_on_the_results": {"notes": ["The plasma frequency is 4.27 eV along c, 1.61 along b and 1.29 along a, with a root mean square of 2.74. On their own k-mesh, these sums have 0.14 states per eV and atom at the Fermi level.", "The resistivity times λ is 17.7 × 10⁻¹⁶ Ω m² along c, 108 along b and 140 along a, with a harmonic mean of 41.2."]}, "run_times": {"this_property": ["r²SCAN single point with band energies, 10 runs (44 atoms, 56 k-points): from 29 s (bands at 28 k-points) to 4.4 min (bands at 440 k-points) on 16 vCPUs, summing to 17 min.", "BoltzTraP2, band interpolation and Boltzmann transport, 5 runs (44 atoms, 16 bands): from 4 s (28 irreducible k-points) to 10 s (880 irreducible k-points) on 4 vCPUs (AMD EPYC), summing to 27 s.", "Together these used 4.4 vCPU-hours."]}}